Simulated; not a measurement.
{"material": "Im-3m Mo(110) on P-3m1 HfS₂(0001)", "family": "metals on semiconductors and insulators", "design": {"substrate": "HfS2", "film": "Mo", "fit": 1}, "method": "One abrupt interface between two stoichiometric slabs in vacuum, at 0 K, with the film strained to the substrate. Indices are on the axes of each space group's standard setting. Each crystal was relaxed beforehand in r²SCAN+rVV10 in VASP. The learned potential PET-MAD ranked its faces and endings, and with D3 chose the arrangement, and but for magnetic metals and some other magnets set the film's thinning and inner displacements and each slab's far face, which DFT holds as they are. r²SCAN+rVV10 in our DFT code (PAW, 480 eV, dipole correction) relaxed up to 6 Å on each side of the interface, and the same atoms of each slab alone, for up to three pairs of endings. The values are those of the pair with the highest work of separation less the cost of its two cuts, which is the potential's less what the bare slabs gain in DFT. Band edges are those of the unstrained bulk crystals in HSE06, plus any spin–orbit shift from r²SCAN in VASP, lined up by the atoms' potentials in each slab's middle, and followed to the interface along any field there.", "check_against_measurements": {"summary": "The barriers were compared with published measurements on 249 pairs, whatever face was measured and with a pair's two barriers related by its measured gap, and were 0.45 eV off for electrons and 0.53 for holes (root mean square), with the largest misses on wide gaps. Their differences between two substrates under one metal beat predicting none, though for electrons only narrowly without the gaps of over 5 eV, but those between two metals on one substrate didn't: they were 0.44 eV off against 0.38, though 70% of those measured at 0.2 eV or more had the right sign. The works were compared with those of 62 pairs, mostly from liquid drops on ceramics or glass and then raised by 28% (the median by which the solid metals' calculated surface energies exceed their liquids' measured surface tensions), and were 0.76 J/m² too high on average, most of all on nitrides, SiC and diamond, and their differences were worse than predicting none (1.04 against 0.54 J/m²). The dipole is unchecked. Where two metals' barriers were calculated to differ by 0.65 eV or more, the measured difference was typically a third of that, so a ranking of metals is the calculation's, and may not hold in real contacts. The 25 electron barriers that were calculated at 0.6 eV or less, with 1.5 eV or more for holes, were 0.5 eV too low on average. About a fifth of the library was added after this comparison: most of its magnets, ordered alloys and semimetals, every crystal of over 24 atoms, and those with Pr, Nd or a noble gas. Eleven electron barriers with those metals, seven of them Cr's, were then 0.77 eV off, or 0.43 without Cr on BN, which was 2.2 eV too low. Three more were stopped unfinished.", "properties": {"electron barrier": {"bar": "missed, with an error in a change of substrate of 0.63 eV, against a bar of 0.40 and 1.31 for predicting no change", "least_change_taken_as_resolved": "0.65 eV"}, "hole barrier": {"bar": "missed, with an error in a change of substrate of 0.80 eV, against a bar of 0.40 and 1.71 for predicting no change", "least_change_taken_as_resolved": "0.8 eV"}}, "failed": {"a barrier's change between two metals on one substrate": "an error of 0.44 eV, against a bar of 0.40 and 0.38 for predicting no change", "work of separation": "an error in a change of 1.04 J/m², against a bar of 0.45 and 0.54 for predicting no change"}}, "warnings": ["Nothing tests how far the two crystals would react in time, or whether this interface could be grown. Other faces, endings or oxygen contents can give very different values."], "caution": "Some of these results are doubtful; see the notes after them.", "substrate": {"formula": "HfS2", "space_group": "P-3m1", "lattice_lengths_A": [3.63, 3.63, 5.885], "face": "(0001)", "cells_in_the_ending": 1, "outer_planes_before_relaxing": "S, Hf at 1.4 Å, S at 2.9 Å", "on_the_relaxed_bare_face": "each element's outermost atom lies at a depth of 0.0 Å for S and 1.4 Å for Hf", "hse06_gap_eV": 1.85, "r2scan_rvv10_gap_without_spin_orbit_coupling_eV": 1.33, "spin_orbit_coupling_included": true, "bare_ionisation_energy_eV": 6.81, "bare_electron_affinity_eV": 4.96}, "film": {"formula": "Mo", "space_group": "Im-3m", "lattice_lengths_A": [3.149, 3.149, 3.149], "face": "(110)", "cells_in_the_ending": 1, "outer_planes_before_relaxing": "Mo, Mo at 2.2 Å", "note": "The lattice lengths are the unstrained crystal's, and the bare levels the strained film's.", "bare_work_function_eV": 4.66}, "fit": "8 cells of Mo(110) on 5 of HfS₂(0001), with [001] along [1-100], in 57.1 Å² and 108 atoms; the film is strained by +1.9% and −0.2% in the plane and −0.6% along its normal", "values": {"electron_barrier_eV": 0.2, "hole_barrier_eV": 1.64, "work_of_separation_J_per_m2": 1.66, "shortest_distance_across_A": 2.39, "interface_dipole_eV": -0.5}, "standard_errors": {"electron_barrier_eV": 0.2, "hole_barrier_eV": 0.2, "interface_dipole_eV": 0.2}, "definitions": {"electron_barrier_eV": "The substrate's conduction edge less the Fermi level.", "hole_barrier_eV": "The Fermi level less the substrate's valence edge.", "work_of_separation_J_per_m2": "The energy to part the interface into two relaxed slabs, with the film still strained.", "shortest_distance_across_A": "The shortest distance between an atom of the substrate and one of the film.", "interface_dipole_eV": "How far joining raises the film's levels against the substrate's, from where a common vacuum level puts them.", "standard_errors": "Rough allowances for tied endings, a field in a slab, charge in r²SCAN's bands or a semimetal's gap on the k-mesh. They aren't statistical, and leave out the method's own error."}, "search": ["the learned potential PET-MAD, with D3's dispersion, relaxed 32 placings, and has a work of separation of 1.89 J/m² for this one", "HfS₂ ends, before relaxing and in one cell of its face, in S, Hf at 1.4 Å, S at 2.9 Å"], "other_endings": [], "bonding": "shortest distance across 2.39 Å (Mo–S, the film's atom first); contacts within 1.17 times their covalent radii and 0.7 Å of both atoms' shortest: Mo–S 22.8 per nm² at 2.39–2.67 Å, Mo–Hf 3.5 per nm² at 3.25–3.27 Å", "structure": {"cell_A": [[0.0, 6.287, 0.0], [-9.075, -3.144, 0.0], [0.0, 0.0, 48.0]], "symbols": "S Hf S S Hf S S Hf S S Hf S S Hf S S Hf S S Hf S S Hf S S Hf S S Hf S S Hf S S Hf S S Hf S S Hf S S Hf S S Hf S S Hf S S Hf S S Hf S S Hf S Mo Mo Mo Mo Mo Mo Mo Mo Mo Mo Mo Mo Mo Mo Mo Mo Mo Mo Mo Mo Mo Mo Mo Mo Mo Mo Mo Mo Mo Mo Mo Mo Mo Mo Mo Mo Mo Mo Mo Mo Mo Mo Mo Mo Mo Mo Mo Mo", "substrate_atoms": 60, "positions_from_the_learned_potential_A": [[-5.45, 1.04, 7.31], [-7.27, -0.01, 8.74], [-7.26, 2.09, 10.18], [-5.44, 1.05, 13.19], [-7.26, 0.0, 14.62], [-7.26, 2.1, 16.06], [-5.44, 1.05, 19.07], [-7.26, 0.0, 20.51], [-7.26, 2.1, 21.95], [-5.44, 1.06, 24.69], [-7.25, 0.04, 26.11], [-7.05, 2.08, 27.82], [-1.82, 1.04, 7.31], [-3.64, -0.01, 8.74], [-3.63, 2.09, 10.18], [-1.81, 1.05, 13.19], [-3.63, 0.0, 14.62], [-3.63, 2.1, 16.06], [-1.81, 1.05, 19.07], [-3.63, 0.0, 20.51], [-3.63, 2.1, 21.95], [-1.67, 1.16, 25.12], [-3.63, 0.04, 26.1], [-3.84, 2.08, 27.82], [-3.63, 4.18, 7.31], [-5.45, 3.13, 8.74], [-5.45, -1.06, 10.18], [-3.63, 4.19, 13.19], [-5.44, 3.14, 14.62], [-5.44, -1.05, 16.06], [-3.63, 4.19, 19.07], [-5.44, 3.14, 20.51], [-5.44, -1.05, 21.95], [-3.45, 4.13, 24.93], [-5.44, 3.17, 26.05], [-5.44, -1.05, 27.5], [-7.26, -2.1, 7.31], [-0.01, 6.27, 8.74], [-0.0, 2.09, 10.18], [-7.26, -2.1, 13.19], [0.0, 0.0, 14.62], [-0.0, 2.1, 16.06], [-7.26, -2.1, 19.07], [0.0, 0.0, 20.51], [-0.0, 2.1, 21.95], [-7.43, -2.15, 24.93], [-0.04, 6.27, 26.7], [-8.72, -0.95, 27.93], [-0.0, 4.18, 7.31], [-1.82, 3.13, 8.74], [-1.82, 5.23, 10.18], [-0.0, 4.19, 13.19], [-1.81, 3.14, 14.62], [-1.81, 5.24, 16.06], [-0.0, 4.19, 19.07], [-1.81, 3.14, 20.51], [-1.81, 5.24, 21.95], [-0.13, 4.3, 25.12], [-1.76, 3.13, 26.71], [-2.17, 5.34, 27.92], [-7.71, 2.12, 40.69], [-7.71, -2.6, 38.6], [-7.71, 2.12, 36.39], [-7.71, -2.6, 34.18], [-7.69, 2.12, 31.97], [-7.77, -2.65, 29.77], [-5.44, 0.55, 40.69], [-5.44, 2.12, 38.6], [-5.44, 0.55, 36.39], [-5.44, 2.12, 34.19], [-5.44, 0.57, 31.95], [-5.44, 2.14, 29.8], [-0.91, 3.69, 40.69], [-0.9, 5.26, 38.6], [-0.9, 3.69, 36.39], [-0.9, 5.26, 34.2], [-0.9, 3.68, 31.98], [-0.84, 5.26, 29.89], [-7.71, -1.03, 40.69], [-7.71, 0.54, 38.6], [-7.71, -1.02, 36.39], [-7.71, 0.54, 34.18], [-7.71, -1.03, 31.96], [-7.71, 0.52, 29.78], [-5.44, 3.69, 40.69], [-5.44, -1.03, 38.6], [-5.44, 3.69, 36.39], [-5.44, -1.03, 34.2], [-5.44, 3.69, 31.93], [-5.44, -1.02, 29.89], [-3.18, 2.12, 40.69], [-3.17, 3.69, 38.6], [-3.17, 2.12, 36.39], [-3.18, 3.69, 34.18], [-3.19, 2.11, 31.97], [-3.11, 3.63, 29.77], [-0.91, 0.55, 40.69], [-0.9, 2.12, 38.6], [-0.9, 0.55, 36.39], [-0.91, 2.12, 34.2], [-0.91, 0.54, 31.98], [-0.97, 2.12, 29.9], [-3.18, -1.03, 40.69], [-3.17, 0.54, 38.6], [-3.17, -1.02, 36.39], [-3.18, 0.54, 34.18], [-3.17, -1.03, 31.96], [-3.18, 0.52, 29.79]], "relaxed_positions_A": [[-5.45, 1.04, 7.31], [-7.27, -0.01, 8.74], [-7.26, 2.09, 10.18], [-5.44, 1.05, 13.19], [-7.26, 0.0, 14.62], [-7.26, 2.1, 16.06], [-5.44, 1.05, 19.07], [-7.26, 0.0, 20.51], [-7.26, 2.1, 21.95], [-5.44, 1.02, 24.69], [-7.25, 0.02, 26.13], [-6.97, 2.09, 27.8], [-1.82, 1.04, 7.31], [-3.64, -0.01, 8.74], [-3.63, 2.09, 10.18], [-1.81, 1.05, 13.19], [-3.63, 0.0, 14.62], [-3.63, 2.1, 16.06], [-1.81, 1.05, 19.07], [-3.63, 0.0, 20.51], [-3.63, 2.1, 21.95], [-1.63, 1.15, 25.27], [-3.63, 0.03, 26.14], [-3.91, 2.09, 27.8], [-3.63, 4.18, 7.31], [-5.45, 3.13, 8.74], [-5.45, -1.06, 10.18], [-3.63, 4.19, 13.19], [-5.44, 3.14, 14.62], [-5.44, -1.05, 16.06], [-3.63, 4.19, 19.07], [-5.44, 3.14, 20.51], [-5.44, -1.05, 21.95], [-3.42, 4.13, 24.97], [-5.44, 3.18, 25.97], [-5.44, -1.09, 27.52], [-7.26, -2.1, 7.31], [-0.01, 6.27, 8.74], [-0.0, 2.09, 10.18], [-7.26, -2.1, 13.19], [0.0, 0.0, 14.62], [0.0, 2.1, 16.06], [-7.26, -2.1, 19.07], [0.0, 0.0, 20.51], [0.0, 2.1, 21.95], [-7.46, -2.16, 24.96], [-0.09, 6.2, 26.93], [-8.63, -0.98, 27.99], [-0.0, 4.18, 7.31], [-1.82, 3.13, 8.74], [-1.82, 5.23, 10.18], [0.0, 4.19, 13.19], [-1.81, 3.14, 14.62], [-1.81, 5.24, 16.06], [0.0, 4.19, 19.07], [-1.81, 3.14, 20.51], [-1.81, 5.24, 21.95], [-0.17, 4.29, 25.27], [-1.73, 3.07, 26.94], [-2.25, 5.32, 27.99], [-7.71, 2.13, 40.72], [-7.71, -2.59, 38.63], [-7.71, 2.13, 36.41], [-7.71, -2.59, 34.2], [-7.7, 2.13, 32.03], [-7.75, -2.63, 29.81], [-5.45, 0.55, 40.72], [-5.44, 2.12, 38.63], [-5.44, 0.55, 36.41], [-5.44, 2.12, 34.21], [-5.45, 0.56, 32.0], [-5.44, 2.14, 29.84], [-0.91, 3.7, 40.72], [-0.91, 5.27, 38.63], [-0.91, 3.7, 36.41], [-0.91, 5.27, 34.22], [-0.91, 3.69, 32.02], [-0.82, 5.3, 29.91], [-7.71, -1.02, 40.72], [-7.71, 0.55, 38.63], [-7.71, -1.02, 36.41], [-7.71, 0.55, 34.21], [-7.71, -1.01, 32.01], [-7.72, 0.57, 29.8], [-5.45, 3.7, 40.72], [-5.44, -1.02, 38.63], [-5.44, 3.7, 36.41], [-5.44, -1.02, 34.22], [-5.44, 3.69, 32.0], [-5.44, -1.03, 29.94], [-3.18, 2.13, 40.72], [-3.17, 3.69, 38.63], [-3.18, 2.13, 36.41], [-3.18, 3.69, 34.21], [-3.19, 2.13, 32.03], [-3.14, 3.66, 29.81], [-0.91, 0.55, 40.72], [-0.91, 2.12, 38.63], [-0.91, 0.55, 36.41], [-0.9, 2.13, 34.22], [-0.91, 0.55, 32.02], [-0.99, 2.14, 29.91], [-3.18, -1.02, 40.72], [-3.17, 0.55, 38.63], [-3.18, -1.02, 36.41], [-3.18, 0.55, 34.21], [-3.17, -1.01, 32.01], [-3.19, 0.58, 29.81]], "largest_force_eV_per_A": 0.036}, "notes_on_the_results": {"known_limit": "Against measurements of liquid metals on crystals with a gap, this method's works of separation did worse than predicting no change. They are those of ideal, clean faces, and can be many times the measured ones, above all on diamond, SiC and nitrides. ", "warnings": ["The Fermi level has reached r²SCAN's own conduction band, whose carriers hold it back, so the barriers are less sure. The edges are read just behind the relaxed atoms."]}, "run_times": ["structure search with the learned potential PET-MAD and D3 (108 atoms): 101 s on 16 vCPUs (Intel Xeon).", "r²SCAN+rVV10 potentials and edges of a bulk crystal in our DFT code (3 atoms): 5 s on 16 vCPUs (AMD EPYC).", "HSE06 band edges of a bulk crystal in our DFT code (3 atoms): 8 s on 16 vCPUs (AMD EPYC).", "r²SCAN+rVV10 relaxation of a slab in our DFT code, 3 runs (48 to 108 atoms): 33 to 480 s each on 16 vCPUs (AMD EPYC, Intel Xeon).", "r²SCAN+rVV10 single point of a slab in our DFT code, 3 runs (48 to 108 atoms): 62 to 366 s each on 16 vCPUs (AMD EPYC)."]}